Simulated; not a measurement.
{"formula": "Ca4V2O9", "space_group": "P-3c1", "property": "lattice thermal conductivity", "of": {"temperature_K": 300}, "method": {"name": "harmonic phonons by finite displacements in r²SCAN", "program": "Our DFT code for the forces and phonopy 4.13 for the interpolation, with our own scripts for the force constants and sums", "known_error": "In our tests of r²SCAN, 11 of 136 crystals with a measured structure had an imaginary mode, and in 7 crystals whose lowest mode was at 20i to 73i cm⁻¹, VASP's lay within 9 cm⁻¹ of it."}, "notes": ["The remaining notes are on the crystal's structure and ground state.", "In our tests on thirteen oxides of pentavalent V, the gap in r²SCAN was from 13% narrower than the measured one to 30% wider, and more often wider."], "values": {"conductivity_W_per_m_K": null}, "structure": {"cell": {"a": 5.496, "c": 14.283}, "sites": [["Ca", "4d", "1/3", "2/3", 0.0305], ["Ca", "4d", "1/3", "2/3", 0.3034], ["V", "4c", 0, 0, 0.1477], ["O", "6f", 0.2563, 0, 0.25], ["O", "12g", 0.0434, 0.3079, 0.9093]], "relaxed_in": "r²SCAN", "starting_structure": "a guess, made by putting other elements into a known structure and scaling its cell"}, "ground_state": {"method": "r²SCAN", "program": "our DFT code", "energy_above_hull_meV_per_atom": 125, "magnetic_order": "none"}, "notes_on_the_results": {"notes": ["No conductivity was calculated, since the Boltzmann equation needs every phonon to be real.", "There are imaginary modes at 1 of the 4 wavevectors that were calculated. The lowest calculated mode is 33i cm⁻¹ at M. It has 67% of its kinetic energy on O, 18% on V and 16% on Ca. O moves furthest. So the crystal would distort at 0 K, unless zero-point motion prevents it. Heat can make such a structure stable, which harmonic phonons can't show. The interpolation between the waves goes down to 52i cm⁻¹, which may be its own error."]}, "run_times": {"this_property": ["Our DFT code, r²SCAN single point (30 atoms, 72 k-points): 23 s on 4 vCPUs (AMD EPYC).", "Our DFT code, r²SCAN single point, 70 runs: from 13 s (30 atoms, 72 k-points) to 1.8 min (60 atoms, 36 k-points) on 16 vCPUs, summing to 53 min.", "Our DFT code, r²SCAN DFPT permittivity and Born charges with their ground state (30 atoms, 50 k-points, further k-points of its own for the field's response): 15 s on 16 vCPUs (AMD EPYC).", "phonopy, phonon spectrum and thermal properties from given force constants (30 atoms): 9 s on 4 vCPUs (AMD EPYC).", "phonopy, phonon density of states from given force constants (30 atoms): 5 s on 4 vCPUs (AMD EPYC).", "Together these used 14 vCPU-hours."]}}